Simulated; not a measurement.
{"formula": "Rb4K2Be2O5", "space_group": "C2/m", "property": "effective masses", "method": {"name": "r²SCAN without spin–orbit coupling or phonons, as the bare bands' conductivity masses, averaged over each edge's carriers at 300 K", "program": "The DFT code and BoltzTraP2 26.3.1", "known_error": "We have no test on bands as narrow as its holes', whose masses depend strongly on the functional, and whose real carriers often hop as small polarons, while in our tests the electrons' masses of 12 semiconductors were 8% off HSE06's."}, "notes": ["A carrier's mass is the harmonic mean over directions.", "The distance to the next band is the least at one k-point, among the states within 0.1 eV of the edge.", "A density-of-states mass gives the effective density of states at 300 K, and can lie under the conductivity mass where a band isn't parabolic.", "The remaining notes are on the crystal's structure and ground state.", "The gap in r²SCAN is typically 20 to 30% too narrow, by our tests."], "structure": {"cell": {"a": 6.582, "b": 11.31, "c": 6.486, "beta": 95.87}, "sites": [["Rb", "4g", 0, 0.2429, 0], ["Rb", "4i", 0.3393, 0, 0.682], ["K", "4h", 0, 0.2264, 0.5], ["Be", "4i", 0.1792, 0, 0.1864], ["O", "2a", 0, 0, 0], ["O", "8j", 0.2316, 0.3803, 0.7211]], "relaxed_in": "r²SCAN", "starting_structure": "a guess, made by putting other elements into another crystal's structure, and relaxing or resizing it with learned potentials"}, "values": {"electron_mass_mₑ": 0.43, "electron_masses_by_direction_mₑ": {"at 5° from [10−1]": 0.41, "at 5° from [101]": 0.43, "along b": 0.44}, "electron_density_of_states_mass_mₑ": 0.42, "effective_density_of_conduction_states_at_300_K_per_cm3": 6.8e+18, "conduction_bottom_at": "Γ", "distance_to_the_next_conduction_band_eV": 1.84, "hole_mass_mₑ": 12, "hole_masses_by_direction_mₑ": {"at 3° from the normal to the ab plane": 9.9, "along b": 11, "at 3° from a": 15}, "hole_density_of_states_mass_mₑ": 8.9, "effective_density_of_valence_states_at_300_K_per_cm3": 6.6e+20, "valence_top_at": "Γ", "distance_to_the_next_valence_band_eV": 0.02}, "ground_state": {"method": "r²SCAN", "program": "dft", "energy_above_hull_meV_per_atom": 7, "magnetic_order": "none"}, "run_times": {"this_property": ["r²SCAN single point with band energies, 5 runs (13 atoms, 36 k-points): from 8 s to 27 s (both of those: bands at 320 k-points) on 16 vCPUs, summing to 76 s.", "BoltzTraP2, band interpolation and Boltzmann transport (13 atoms, 5 bands, 286 irreducible k-points): 5 s on 4 vCPUs (Intel Xeon).", "Together these used 21 vCPU-minutes."]}}